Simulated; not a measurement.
{"formula": "CaS2O7", "space_group": "P-1", "property": "elastic stiffness", "method": {"name": "r²SCAN, from the stresses under strains of about 1% with the atoms relaxed, at 0 K", "program": "dft", "known_error": "In our tests of r²SCAN on semiconductors and insulators without moments, the bulk modulus was typically 6% from the measured one (167 crystals), and the shear modulus 4%, mostly too high (57)."}, "notes": ["The constants are the independent ones, in Voigt's notation, with x along a and y in the plane of a and b.", "The first three moduli are a polycrystal's, as Hill's means of Reuss's and Voigt's bounds, and they give the sound speeds and the Debye temperature. The hydrostatic bulk modulus is a single crystal's, in the limit of zero pressure. The minimum conductivity is Cahill's estimate of what vibrations alone would carry in the same solid fully disordered, at high temperature, and isn't the crystal's.", "An elastically stable crystal can still have unstable vibrations.", "The remaining notes are on the crystal's structure and ground state.", "The gap in r²SCAN is typically 20 to 30% too narrow, by our tests."], "caution": "Some of these results are doubtful; see the notes after them.", "structure": {"cell": {"a": 5.326, "b": 7.435, "c": 9.003, "alpha": 92.86, "beta": 96.16, "gamma": 107.71}, "sites": [["Ca", "1a", 0, 0, 0], ["Ca", "1h", 0.5, 0.5, 0.5], ["S", "2i", 0.0013, 0.3589, 0.7358], ["S", "2i", 0.3476, 0.7396, 0.8136], ["O", "2i", 0.0806, 0.7938, 0.1697], ["O", "2i", 0.1459, 0.8323, 0.8194], ["O", "2i", 0.1517, 0.3217, 0.6198], ["O", "2i", 0.2071, 0.5634, 0.3162], ["O", "2i", 0.2116, 0.5225, 0.8563], ["O", "2i", 0.4251, 0.7237, 0.6654], ["O", "2i", 0.4338, 0.194, 0.0669]], "relaxed_in": "r²SCAN", "starting_structure": "a guess, made by putting other elements into another crystal's structure, and relaxing or resizing it with learned potentials"}, "values": {"bulk_modulus_GPa": 21.9, "shear_modulus_GPa": 10.5, "young_modulus_GPa": 27.1, "poisson_ratio": 0.29, "elastically_stable": true, "elastic_constants_GPa": {"C11": 47.9, "C12": 20.7, "C13": 24.3, "C22": 33.7, "C23": 24.6, "C33": 40.0, "C44": 15.9, "C55": 25.4, "C66": 11.1, "C14": -4.0, "C15": 2.3, "C16": -7.9, "C24": -6.1, "C25": 4.4, "C26": -6.2, "C34": -3.9, "C35": -1.2, "C36": -10.8, "C45": -12.0, "C46": -6.2, "C56": 8.3}, "density_g_per_cm3": 2.13, "hydrostatic_bulk_modulus_GPa": 14.9, "bulk_modulus_bounds_GPa": [14.9, 29.0], "shear_modulus_bounds_GPa": [7.0, 13.9], "universal_anisotropy_index": 5.9, "bulk_over_shear_modulus": 2.1, "young_moduli_along_x_y_z_GPa": [30.4, 16.2, 15.4], "linear_compressibilities_along_x_y_z_per_TPa": [13.9, 26.4, 27.1], "longitudinal_sound_speed_km_per_s": 4.1, "transverse_sound_speed_km_per_s": 2.21, "mean_sound_speed_km_per_s": 2.47, "debye_temperature_K": 287, "minimum_lattice_thermal_conductivity_W_per_m_K": 0.72}, "ground_state": {"method": "r²SCAN", "program": "dft", "energy_above_hull_meV_per_atom": 0, "magnetic_order": "none"}, "notes_on_the_results": {"notes": ["The crystal is so anisotropic that its polycrystal's moduli are only a rough guide."]}, "run_times": {"this_property": ["r²SCAN relaxation in a fixed cell for the elastic constants, 13 runs (20 atoms, 72 k-points): from 17 s (4 steps) to 43 s (7 steps) on 16 vCPUs, summing to 6.8 min."]}}